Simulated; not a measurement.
{"formula": "Hf3Pd12Bi", "space_group": "P4/mmm", "property": "orbital make-up of the electronic states", "method": {"name": "r²SCAN, with Löwdin's projections of the states", "program": "our DFT code", "known_error": "In our tests on 61 crystals, our DFT code and VASP agreed within 0.05 eV on a centre and 1 point on a share nine times in ten, but another choice of orbitals often changes a share by 10 to 60% of itself, and typically moves a centre by 0.1 eV, or by 0.3 for an early metal's d and 0.7 for a metal's p."}, "notes": ["Our DFT code projects the states on free atoms' orbitals, made orthogonal by Löwdin's method, and our own script averages over energy, so counts and shares are approximate.", "A shell's centre is the mean energy of the middle 80% of its filled states, over all its element's atoms, and its marks are the means around their 10% and 90% points. Its count includes its share of the bonds, so a formally empty shell has one too.", "Energies are from the Fermi level, and states are counted down to −12 eV, or −17 for Hf 5d, Bi 6s and Bi 6p. A shell may have gaps between its marks, so its centre is a mean and needn't be a level. Weight in a distant band can pull a mark far out, and the centre too.", "Densities of states are of both spins, and are converged to about 5%, except beside narrow peaks and in dips. Those at the Fermi level are averaged over about 0.1 eV, so beside a steep edge they take in its tail.", "The rest of the states lies in shells that aren't named, such as most elements' outer s, or in no orbital, as between the atoms. Most metals' empty p shells aren't projected on, so their neighbours' counts and shares take in part of that weight.", "These states are calculated without spin–orbit coupling, which would split Bi 6p and Hf 5d."], "values": {"filled_shells": {"Hf 5d": {"electrons_per_atom": 2.7, "centre_eV": -3.7, "lower_mark_eV": -5.7, "upper_mark_eV": -1.2}, "Pd 4d": {"electrons_per_atom": 9.3, "centre_eV": -3.53, "lower_mark_eV": -5.4, "upper_mark_eV": -1.7}, "Bi 6s": {"electrons_per_atom": 1.7, "centre_eV": -11.52, "lower_mark_eV": -12.8, "upper_mark_eV": -3.1}, "Bi 6p": {"electrons_per_atom": 3.1, "centre_eV": -4.37, "lower_mark_eV": -6.4, "upper_mark_eV": -0.6}}, "states_at_the_fermi_level_per_eV_per_atom": 0.37, "mean_states_per_eV_per_atom_in_ranges_from_the_fermi_level": {"−1.5 to 0 eV": 0.5, "−0.3 to 0 eV": 0.2, "0 to 0.3 eV": 0.38, "0 to 1.5 eV": 0.59}, "shares_at_the_fermi_level_percent": {"Pd 4d": 38, "Bi 6p": 28, "Hf 5d": 16, "the rest": 18}, "states_at_the_fermi_level_per_eV_per_atom_of_its_element": {"Hf 5d": 0.32, "Pd 4d": 0.19, "Bi 6s": 0.022, "Bi 6p": 1.65}}, "structure": {"cell": {"a": 4.005, "c": 16.118}, "sites": [["Hf", "1a", 0, 0, 0], ["Hf", "2g", 0, 0, 0.2464], ["Pd", "1c", 0.5, 0.5, 0], ["Pd", "1d", 0.5, 0.5, 0.5], ["Pd", "2h", 0.5, 0.5, 0.2443], ["Pd", "4i", 0, 0.5, 0.122], ["Pd", "4i", 0, 0.5, 0.3646], ["Bi", "1b", 0, 0, 0.5]], "relaxed_in": "r²SCAN", "starting_structure": "a guess, made by putting other elements into another crystal's structure, and relaxing or resizing it with learned potentials"}, "ground_state": {"method": "r²SCAN", "program": "our DFT code", "energy_above_hull_meV_per_atom": 7, "magnetic_order": "none"}, "notes_on_the_results": {"notes": ["Within 1.5 eV of the Fermi level the density of states, per eV and atom and averaged over about 0.1 eV, is highest (1.43) at +1.15 eV. Within 1.5 eV of the Fermi level it is lowest (0.11) at −0.35 eV.", "The remaining notes are on the crystal's structure and ground state.", "Spin–orbit coupling takes the ground state's density of states at the Fermi level from 0.37 to 0.28 per eV per atom."]}, "run_times": {"this_property": ["Our DFT code, r²SCAN single point with density of states (16 atoms, 243 k-points, 1,024-point k-mesh for the density of states): 55 s on 16 vCPUs (Intel Xeon)."]}}